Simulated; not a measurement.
{"property": "local vibrational modes of a defect", "host": "wurtzite GaN", "formula": "GaN", "defect": "Sn on a site of Ga paired with an interstitial F", "symbol": "Sn_Ga–F_i", "charge": "+1", "space_group_of_the_host": "P6_3mc", "series": ["Local modes of an interstitial F paired with another defect, in wurtzite GaN", "Local modes of Sn_Ga–F_i in wurtzite GaN, by charge", "Local modes of Sn_Ga–F_i(+1) across hosts"], "method": "Every value is calculated by DFT, and not measured, in the plane-wave PAW program VASP 6.6.1, and is in the meta-GGA r²SCAN unless it's under another method's name. The cell has 72 sites, on the lattice of r²SCAN in our DFT code, with one mean-value k-point, a cutoff of 500 eV and the PAW files F_GW_new, Ga_d_GW, N_GW_new and Sn_d. Its charge has a uniform background, and its forces no correction for that. Each run began with a rough one in PBEsol, from neutral atoms, whose mismatch in charge can set off a BRMIX warning there. The form and spin that it starts from were the lowest at this charge in HSE06, in a search of many sites, shapes and spins in our DFT code, on an earlier build, in which this charge is stable for some Fermi levels. That leaves out states whose carrier spreads into the host's bands. Such a search misses a lower form in about 4% of cases. r²SCAN relaxed that start, and moved the light atom (F#1) by ±0.02 Å along three axes. The other force constants began as the perfect supercell's in r²SCAN, with guessed springs for new bonds. Those that a local mode needs were then calculated, by further moves along it, until at least 95% of it lay along calculated moves. That analysis is by our own code. To compare methods, the screened hybrid HSE06 and the GGAs PBEsol and RPBE were each set to relax the defect in that cell, and to move it there along the highest of those modes, up to three (only the highest of a degenerate set), allowing for a small change in their shape. All keep that one lattice. Each method's own would change its values. There is no dispersion term, spin–orbit coupling, temperature or zero-point expansion of the lattice.", "lab_check": "For modes of heavier atoms, r²SCAN passed a check against 45 measured lines in semiconductors, with none in an oxide. It found no mode for one. Its harmonic values of the rest were 2.0% off on average and 9% at worst, and its changes between defects in one host were 8% off, with the right sign in 269 of the 270 that were over 3%. HSE06 was about 2% off, and PBEsol and RPBE 3 to 4% too low. Over both H and heavier atoms, 45 isotope shifts were 4.6% off. Most of the measured lines were read in abstracts, reviews and tables, and no mode in a gap of the host's bands was among them.", "known_error": "In 95 defects in oxides, nitrides and other crystals with wide gaps, a cell of about twice this size changed local modes by 0.5% on average and 2.6% at most, but for one that relaxed otherwise. A 2×2×2 k-mesh changed those of about 120 defects by 0.2% on average and 3% at most. Harder PAW files at 950 eV changed 115 defects' modes by 0.5% on average and 7% at most. Moving every atom changed three defects' by at most 0.2%. A mode near a band's edge can count as local in one cell and not in another, and one can be missed if it's weakly localised, above all in a gap, or if it lies mostly on a displaced neighbour. Under 1,000 cm⁻¹ HSE06's values, which come from its forces, are now and then rough. ", "definitions": "A local mode here lies outside the perfect crystal's phonon bands (over 1% above their top, or in a gap and 2.5% clear of them), and has at least 30% of its kinetic energy on the light atoms and their neighbours. The defect's other atoms may have modes of their own, which are given apart, and only where they were calculated and lie over 2% above the bands. The point group is that of the atoms within about 3 Å of the defect, to 0.05 Å. Modes that it makes degenerate are given as one, at their mean, since the cell's shape and its k-points can split them, and can lower the point group too. Wavenumbers are harmonic unless they're called anharmonic, and are for each element's commonest isotope. Whether a mode shows in infrared absorption or Raman scattering isn't calculated. A light atom's force constants and own wavenumbers are with every other atom held, along its three principal axes, and aren't lines of a spectrum. Its quartiles are those of the wavenumbers among which its kinetic energy along that axis is shared once all atoms move. Inside the host's bands these are rough, since they rest mostly on the perfect crystal's force constants, and are no sharp lines. A small v is a vacancy.", "notes": ["In the search this charge was not stable in r²SCAN, so it may not occur in equilibrium."], "structure_in_r²SCAN": {"shape": "One Sn lies on a 4-fold site of Ga, with 4 N at 2.05 to 2.07 Å and 1 F at 2.22 Å. One F lies between the sites, with 4 Ga at 1.90 to 2.48 Å, 5 N at 2.17 to 2.46 Å and 1 Sn at 2.22 Å. Those two atoms are 2.22 Å apart. Of the host's other atoms, these have drawn apart: Ga–N from 1.95 to 2.96 Å.", "point_group": "C1", "atoms_Å": {"F#1": "0.000 0.000 0.000", "Ga#2": "0.076 1.339 -1.350", "N#3": "0.049 1.463 1.605", "Sn#4": "-1.546 -1.331 -0.880", "Ga#5": "1.681 -1.347 -0.881", "N#6": "1.682 -1.409 1.093", "N#7": "-1.614 -1.417 1.192", "N#8": "0.046 3.215 -1.542"}, "largest_force_left_eV/Å": 0.007}, "electrons_in_r²SCAN": {"net_spin_μB": 1, "moments_in_the_atoms'_spheres_μB": {"F#1": 0.06, "N#3": 0.6}, "least_gap_within_one_spin_at_the_k_point_eV": 1.65, "energies_of_other_net_spins_above_it_unrelaxed_eV": {"3 μB": 3.49}}, "top_of_the_host's_phonon_bands_in_r²SCAN": "742 cm⁻¹, from the force constants of a perfect cell of 156 sites. Those lack the long-range field of the longest longitudinal optical waves, which may lie higher, or in a gap. Without that field a gap among the optical bands can also close, and a mode in it then isn't listed.", "local_modes": [{"r²SCAN_wavenumber_cm⁻¹": 759, "degeneracy": 1, "lies": "2% above the host's phonon bands, but so near them that the longest longitudinal optical waves, which the cell lacks, may reach it", "motion": "It's mostly a motion of other atoms, with under a tenth of its kinetic energy on F#1.", "shares_of_its_kinetic_energy": {"N#7": 0.3, "N#3": 0.23, "N#6": 0.12, "N#8": 0.07, "F#1": 0.07}, "moves_for_a_longest_of_1": {"F#1": "0.02 0.17 -0.37", "Ga#2": "0.00 -0.09 0.02", "N#3": "0.02 0.87 0.09", "N#6": "0.52 -0.33 0.16", "N#7": "-0.75 -0.48 0.45", "N#8": "0.05 0.47 0.11"}, "changes_of_bonds_with_those_moves": {"F#1–Ga#2": -0.46, "F#1–N#3": 0.81}, "by_method_cm⁻¹": {"r²SCAN": 759, "HSE06": 758, "PBEsol": 733, "RPBE": 745}, "methods'_range_as_%_of_their_mean": 3.4}, {"r²SCAN_wavenumber_cm⁻¹": 473, "degeneracy": 1, "lies": "in the gap between the host's phonon bands, from 342 to 538 cm⁻¹", "shares_of_its_kinetic_energy": {"F#1": 0.53, "N#3": 0.22, "Ga#2": 0.04, "N#8": 0.03}, "moves_for_a_longest_of_1": {"F#1": "-0.09 0.08 -0.99", "Ga#2": "0.01 -0.04 0.14", "N#3": "0.01 -0.23 0.71", "N#6": "-0.11 0.13 -0.06", "N#7": "0.09 0.14 -0.02", "N#8": "-0.01 -0.14 0.24"}, "changes_of_bonds_with_those_moves": {"F#1–Ga#2": -0.89, "F#1–N#3": 1.05, "F#1–Sn#4": -0.44, "F#1–Ga#5": -0.29}, "direction_of_F#1's_move": "7° from the c axis", "isotopes_in_r²SCAN": [{"change": "¹⁵N in place of ¹⁴N at N#3", "wavenumber_cm⁻¹": 470, "shift_cm⁻¹": -3.0}], "by_method_cm⁻¹": {"r²SCAN": 473, "HSE06": 476, "PBEsol": 448, "RPBE": 451}, "methods'_range_as_%_of_their_mean": 6.2}, {"r²SCAN_wavenumber_cm⁻¹": 441, "degeneracy": 1, "lies": "in the gap between the host's phonon bands, from 342 to 538 cm⁻¹", "motion": "It mainly stretches Ga#2–F#1.", "shares_of_its_kinetic_energy": {"F#1": 0.45, "N#3": 0.34, "Ga#2": 0.06}, "moves_for_a_longest_of_1": {"F#1": "-0.13 -0.94 0.29", "Ga#2": "0.01 0.13 -0.13", "N#3": "0.04 -0.12 0.99", "N#6": "0.11 -0.05 0.10", "N#7": "-0.14 -0.11 0.11", "N#8": "0.00 0.10 0.07"}, "changes_of_bonds_with_those_moves": {"F#1–Ga#2": 1.05, "F#1–N#3": 1.08, "F#1–Sn#4": -0.52, "F#1–Ga#5": -0.3}, "direction_of_F#1's_move": "73° from the c axis", "isotopes_in_r²SCAN": [{"change": "¹⁵N in place of ¹⁴N at N#3", "wavenumber_cm⁻¹": 435, "shift_cm⁻¹": -5.5}], "by_method_cm⁻¹": {"r²SCAN": 441, "HSE06": 434, "PBEsol": 414, "RPBE": 422}, "methods'_range_as_%_of_their_mean": 6.2}], "light_atoms_in_r²SCAN": [{"atom": "F#1", "neighbours_Å": {"Ga#2": 1.903, "N#3": 2.172, "Sn#4": 2.221, "Ga#5": 2.328}, "principal_axes": [{"axis": "0.04 -0.41 0.91", "force_constant_eV/Å²": 17.6, "own_wavenumber_cm⁻¹": 501, "quartiles_cm⁻¹": [440, 470, 470]}, {"axis": "0.82 0.54 0.21", "force_constant_eV/Å²": 10.0, "own_wavenumber_cm⁻¹": 378, "quartiles_cm⁻¹": [320, 320, 340]}, {"axis": "-0.57 0.74 0.36", "force_constant_eV/Å²": 6.92, "own_wavenumber_cm⁻¹": 315, "quartiles_cm⁻¹": [200, 240, 330]}]}], "bonds_by_method_Å": {"F#1–Ga#2": {"r²SCAN": 1.903, "HSE06": 1.898, "PBEsol": 1.911, "RPBE": 1.926}}, "host_crystal": {"primitive_cell_Å": ["3.1839 0.0000 0.0000", "-1.5920 2.7574 0.0000", "0.0000 0.0000 5.1846"], "supercell_matrices": {"72 sites": [[-2, 1, 1], [2, -1, 1], [3, 3, 1]]}}, "run_times": ["r²SCAN relaxation, force constants and local modes, in VASP, in the small cell (73 atoms): 9,690 s on 16 vCPUs (Intel Xeon).", "HSE06 relaxation and displacements, in VASP, in the small cell (73 atoms): 7,515 s on 32 vCPUs (Intel Xeon).", "PBEsol relaxation and displacements, in VASP, in the small cell (73 atoms): 1,230 s on 16 vCPUs (Intel Xeon).", "RPBE relaxation and displacements, in VASP, in the small cell (73 atoms): 768 s on 16 vCPUs (Intel Xeon).", "r²SCAN single point at another spin, in VASP, in the small cell (73 atoms): 222 s on 16 vCPUs (Intel Xeon)."]}